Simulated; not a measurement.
{"material": "Cmcm YSi(010) on P-6m2 GaSe(0001)", "family": "metals on semiconductors and insulators", "design": {"substrate": "GaSe", "film": "YSi", "fit": 1}, "method": "One abrupt interface between two stoichiometric slabs in vacuum, at 0 K, with the film strained to the substrate. Indices are on the axes of each space group's standard setting. Each crystal was relaxed beforehand in r²SCAN+rVV10 in VASP. The learned potential PET-MAD ranked its faces and endings, and with D3 chose the arrangement, and but for magnetic metals and some other magnets set the film's thinning and inner displacements and each slab's far face, which DFT holds as they are. r²SCAN+rVV10 in our DFT code (PAW, 480 eV, dipole correction) relaxed up to 6 Å on each side of the interface, and the same atoms of each slab alone, for up to three pairs of endings. The values are those of the pair with the highest work of separation less the cost of its two cuts, which is the potential's less what the bare slabs gain in DFT. Band edges are those of the unstrained bulk crystals in HSE06, plus any spin–orbit shift from r²SCAN in VASP, lined up by the atoms' potentials in each slab's middle, and followed to the interface along any field there.", "check_against_measurements": {"summary": "The barriers were compared with published measurements on 249 pairs, whatever face was measured and with a pair's two barriers related by its measured gap, and were 0.45 eV off for electrons and 0.53 for holes (root mean square), with the largest misses on wide gaps. Their differences between two substrates under one metal beat predicting none, though for electrons only narrowly without the gaps of over 5 eV, but those between two metals on one substrate didn't: they were 0.44 eV off against 0.38, though 70% of those measured at 0.2 eV or more had the right sign. The works were compared with those of 62 pairs, mostly from liquid drops on ceramics or glass and then raised by 28% (the median by which the solid metals' calculated surface energies exceed their liquids' measured surface tensions), and were 0.76 J/m² too high on average, most of all on nitrides, SiC and diamond, and their differences were worse than predicting none (1.04 against 0.54 J/m²). The dipole is unchecked. Where two metals' barriers were calculated to differ by 0.65 eV or more, the measured difference was typically a third of that, so a ranking of metals is the calculation's, and may not hold in real contacts. The 25 electron barriers that were calculated at 0.6 eV or less, with 1.5 eV or more for holes, were 0.5 eV too low on average. About a fifth of the library was added after this comparison: most of its magnets, ordered alloys and semimetals, every crystal of over 24 atoms, and those with Pr, Nd or a noble gas. Eleven electron barriers with those metals, seven of them Cr's, were then 0.77 eV off, or 0.43 without Cr on BN, which was 2.2 eV too low. Three more were stopped unfinished.", "properties": {"electron barrier": {"bar": "missed, with an error in a change of substrate of 0.63 eV, against a bar of 0.40 and 1.31 for predicting no change", "least_change_taken_as_resolved": "0.65 eV"}, "hole barrier": {"bar": "missed, with an error in a change of substrate of 0.80 eV, against a bar of 0.40 and 1.71 for predicting no change", "least_change_taken_as_resolved": "0.8 eV"}}, "failed": {"a barrier's change between two metals on one substrate": "an error of 0.44 eV, against a bar of 0.40 and 0.38 for predicting no change", "work of separation": "an error in a change of 1.04 J/m², against a bar of 0.45 and 0.54 for predicting no change"}}, "known_limit": "Against measurements of liquid metals on crystals with a gap, this method's works of separation did worse than predicting no change. They are those of ideal, clean faces, and can be many times the measured ones, above all on diamond, SiC and nitrides.", "warnings": ["Nothing tests how far the two crystals would react in time, or whether this interface could be grown. Other faces, endings or oxygen contents can give very different values."], "substrate": {"formula": "GaSe", "space_group": "P-6m2", "lattice_lengths_A": [3.76, 3.76, 16.028], "face": "(0001)", "cells_in_the_ending": 1, "outer_planes_before_relaxing": "Se, Ga at 1.2 Å", "on_the_relaxed_bare_face": "each element's outermost atom lies at a depth of 0.0 Å for Se and 1.2 Å for Ga", "hse06_gap_eV": 1.78, "r2scan_rvv10_gap_without_spin_orbit_coupling_eV": 1.39, "spin_orbit_coupling_included": true, "bare_ionisation_energy_eV": 5.43, "bare_electron_affinity_eV": 3.65}, "film": {"formula": "YSi", "space_group": "Cmcm", "lattice_lengths_A": [4.276, 10.526, 3.837], "face": "(010)", "cells_in_the_ending": 1, "outer_planes_before_relaxing": "Y, Si at 0.7 Å, Si at 2.3 Å, Y at 3.0 Å", "on_the_relaxed_bare_face": "each element's outermost atom lies at a depth of 0.0 Å for Y and 0.6 Å for Si", "note": "The lattice lengths are the unstrained crystal's, and the bare levels the strained film's.", "bare_work_function_eV": 2.48}, "fit": "3 cells of YSi(010) on 4 of GaSe(0001), with [001] along [11-20], in 49.0 Å² and 100 atoms; the film is strained by +1.5% and −2.0% in the plane and +0.2% along its normal", "values": {"electron_barrier_eV": 0.45, "hole_barrier_eV": 1.33, "work_of_separation_J_per_m2": 0.78, "shortest_distance_across_A": 2.9, "interface_dipole_eV": -1.62}, "standard_errors": {"electron_barrier_eV": 0.1, "hole_barrier_eV": 0.1, "interface_dipole_eV": 0.1}, "definitions": {"electron_barrier_eV": "The substrate's conduction edge less the Fermi level.", "hole_barrier_eV": "The Fermi level less the substrate's valence edge.", "work_of_separation_J_per_m2": "The energy to part the interface into two relaxed slabs, with the film still strained.", "shortest_distance_across_A": "The shortest distance between an atom of the substrate and one of the film.", "interface_dipole_eV": "How far joining raises the film's levels against the substrate's, from where a common vacuum level puts them.", "standard_errors": "Rough allowances for tied endings, a field in a slab, charge in r²SCAN's bands or a semimetal's gap on the k-mesh. They aren't statistical, and leave out the method's own error."}, "search": ["the learned potential PET-MAD, with D3's dispersion, relaxed 32 placings of 2 pairs of endings, and has a work of separation of 0.93 J/m² for this one", "GaSe ends, before relaxing and in one cell of its face, in Se, Ga at 1.2 Å", "YSi ends, before relaxing and in one cell of its face, in Y, Si at 0.7 Å, Si at 2.3 Å, Y at 3.0 Å"], "other_endings": ["in the same DFT with GaSe ending in another arrangement of the same planes, which ranks 0.00 J/m² behind: electron barrier 0.24 eV, hole barrier 1.54 eV, dipole −1.42 eV and work of separation 0.78 J/m², with a bare ionisation energy of 5.45 eV for GaSe and Y–Se nearest across (its joined cell's furthest atom, of Se, moved 0.27 Å; less sure, for charge in r²SCAN's own bands)", "another pair of endings ties with the first, in this ranking or in the potential's alone, so its values could have come first"], "bonding": "shortest distance across 2.90 Å (Y–Se, the film's atom first); contacts within 1.17 times their covalent radii and 0.7 Å of both atoms' shortest: Y–Se 14.3 per nm² at 2.90–3.57 Å", "structure": {"cell_A": [[3.76, 0.0, 0.0], [0.0, 13.024, 0.0], [0.0, 0.0, 60.48]], "symbols": "Se Ga Ga Se Se Ga Ga Se Se Ga Ga Se Se Ga Ga Se Se Ga Ga Se Se Ga Ga Se Se Ga Ga Se Se Ga Ga Se Se Ga Ga Se Se Ga Ga Se Se Ga Ga Se Se Ga Ga Se Se Ga Ga Se Se Ga Ga Se Se Ga Ga Se Se Ga Ga Se Y Si Si Y Y Si Si Y Y Si Si Y Y Si Si Y Y Si Si Y Y Si Si Y Y Si Si Y Y Si Si Y Y Si Si Y", "substrate_atoms": 64, "positions_from_the_learned_potential_A": [[3.76, 0.0, 7.75], [3.76, 2.17, 8.91], [0.0, 2.17, 11.35], [0.0, 0.0, 12.52], [1.88, 1.09, 15.78], [0.0, 0.0, 16.94], [0.0, 0.0, 19.37], [1.88, 1.09, 20.53], [0.0, 0.0, 23.8], [0.0, 2.17, 24.95], [0.0, 2.17, 27.39], [0.0, 0.0, 28.54], [1.88, 1.09, 31.81], [3.76, 13.02, 32.93], [0.03, 12.98, 35.39], [1.91, 0.99, 36.7], [1.88, 3.26, 7.75], [1.88, 5.43, 8.91], [1.88, 5.43, 11.35], [1.88, 3.26, 12.52], [0.0, 4.34, 15.78], [1.88, 3.26, 16.94], [1.88, 3.26, 19.37], [0.0, 4.34, 20.53], [1.88, 3.26, 23.8], [1.88, 5.43, 24.95], [1.88, 5.43, 27.39], [1.88, 3.26, 28.54], [0.0, 4.34, 31.81], [1.88, 3.24, 32.95], [1.9, 3.17, 35.42], [0.02, 4.33, 36.55], [3.76, 6.52, 7.75], [3.76, 8.69, 8.91], [0.0, 8.68, 11.35], [0.0, 6.51, 12.52], [1.88, 7.6, 15.78], [0.0, 6.51, 16.94], [0.0, 6.51, 19.37], [1.88, 7.6, 20.53], [0.0, 6.51, 23.8], [0.0, 8.68, 24.95], [0.0, 8.68, 27.39], [0.0, 6.51, 28.54], [1.88, 7.6, 31.81], [3.76, 6.53, 32.95], [0.01, 6.57, 35.47], [1.89, 7.71, 36.75], [1.88, 9.77, 7.75], [1.88, 11.94, 8.91], [1.88, 11.94, 11.35], [1.88, 9.77, 12.52], [0.0, 10.85, 15.78], [1.88, 9.77, 16.94], [1.88, 9.77, 19.37], [0.0, 10.85, 20.53], [1.88, 9.77, 23.8], [1.88, 11.94, 24.95], [1.88, 11.94, 27.39], [1.88, 9.77, 28.54], [0.0, 10.85, 31.81], [1.88, 9.78, 32.95], [1.9, 9.82, 35.42], [0.02, 10.85, 36.69], [1.88, 8.49, 52.73], [0.0, 6.32, 52.13], [1.88, 6.32, 50.55], [0.01, 4.15, 49.84], [1.89, 6.32, 47.55], [0.01, 8.49, 46.87], [1.89, 4.15, 45.26], [0.01, 6.32, 44.59], [1.89, 8.5, 42.26], [0.01, 6.33, 41.63], [1.89, 6.3, 40.08], [0.01, 4.15, 39.42], [1.88, 4.15, 52.73], [0.0, 1.98, 52.13], [1.88, 1.98, 50.55], [0.01, 12.83, 49.84], [1.89, 1.98, 47.55], [0.01, 4.15, 46.87], [1.89, 12.83, 45.26], [0.01, 1.98, 44.59], [1.89, 4.14, 42.33], [0.01, 1.97, 41.63], [1.88, 1.99, 40.08], [0.0, 12.86, 39.17], [1.88, 12.84, 52.73], [0.0, 10.66, 52.13], [1.88, 10.66, 50.55], [0.01, 8.49, 49.84], [1.89, 10.66, 47.55], [0.01, 12.83, 46.87], [1.89, 8.49, 45.26], [0.01, 10.66, 44.59], [1.89, 12.81, 42.25], [0.01, 10.66, 41.53], [1.89, 10.66, 39.98], [0.01, 8.45, 39.21]], "relaxed_positions_A": [[3.76, 0.0, 7.75], [3.76, 2.17, 8.91], [0.0, 2.17, 11.35], [0.0, 0.0, 12.52], [1.88, 1.09, 15.78], [0.0, 0.0, 16.94], [0.0, 0.0, 19.37], [1.88, 1.09, 20.53], [0.0, 0.0, 23.8], [0.0, 2.17, 24.95], [0.0, 2.17, 27.39], [0.0, 0.0, 28.54], [1.88, 1.09, 31.81], [3.76, 13.04, 32.95], [0.03, 12.88, 35.39], [1.9, 0.74, 36.78], [1.88, 3.26, 7.75], [1.88, 5.43, 8.91], [1.88, 5.43, 11.35], [1.88, 3.26, 12.52], [0.0, 4.34, 15.78], [1.88, 3.26, 16.94], [1.88, 3.26, 19.37], [0.0, 4.34, 20.53], [1.88, 3.26, 23.8], [1.88, 5.43, 24.95], [1.88, 5.43, 27.39], [1.88, 3.26, 28.54], [0.0, 4.34, 31.81], [1.88, 3.31, 32.99], [1.9, 2.96, 35.4], [0.01, 4.17, 36.5], [3.76, 6.52, 7.75], [3.76, 8.69, 8.91], [0.0, 8.68, 11.35], [0.0, 6.51, 12.52], [1.88, 7.6, 15.78], [0.0, 6.51, 16.94], [0.0, 6.51, 19.37], [1.88, 7.6, 20.53], [0.0, 6.51, 23.8], [0.0, 8.68, 24.95], [0.0, 8.68, 27.39], [0.0, 6.51, 28.54], [1.88, 7.6, 31.81], [3.75, 6.49, 32.98], [0.15, 6.35, 35.41], [2.02, 7.58, 36.69], [1.88, 9.77, 7.75], [1.88, 11.94, 8.91], [1.88, 11.94, 11.35], [1.88, 9.77, 12.52], [0.0, 10.85, 15.78], [1.88, 9.77, 16.94], [1.88, 9.77, 19.37], [0.0, 10.85, 20.53], [1.88, 9.77, 23.8], [1.88, 11.94, 24.95], [1.88, 11.94, 27.39], [1.88, 9.77, 28.54], [0.0, 10.85, 31.81], [1.88, 9.76, 32.96], [1.93, 9.66, 35.4], [0.04, 10.71, 36.59], [1.92, 8.34, 52.75], [0.04, 6.16, 52.15], [1.92, 6.16, 50.57], [0.04, 3.99, 49.86], [1.93, 6.16, 47.57], [0.05, 8.33, 46.89], [1.93, 3.99, 45.29], [0.05, 6.16, 44.61], [1.93, 8.32, 42.27], [0.05, 6.15, 41.64], [1.93, 6.13, 40.07], [0.05, 3.98, 39.39], [1.92, 3.99, 52.75], [0.04, 1.82, 52.15], [1.92, 1.82, 50.57], [0.04, 12.67, 49.86], [1.93, 1.82, 47.57], [0.05, 3.99, 46.89], [1.93, 12.67, 45.29], [0.05, 1.82, 44.61], [1.93, 3.97, 42.32], [0.05, 1.8, 41.64], [1.93, 1.81, 40.08], [0.05, 12.64, 39.18], [1.92, 12.68, 52.75], [0.04, 10.5, 52.15], [1.92, 10.5, 50.57], [0.04, 8.33, 49.86], [1.93, 10.5, 47.57], [0.05, 12.67, 46.89], [1.93, 8.33, 45.29], [0.05, 10.5, 44.61], [1.93, 12.65, 42.26], [0.05, 10.49, 41.57], [1.93, 10.46, 40.01], [0.06, 8.28, 39.22]], "largest_force_eV_per_A": 0.074}, "run_times": ["structure search with the learned potential PET-MAD and D3 (100 atoms): 130 s on 16 vCPUs (AMD EPYC).", "r²SCAN+rVV10 potentials and edges of a bulk crystal in our DFT code (8 atoms): 5 s on 16 vCPUs (AMD EPYC).", "HSE06 band edges of a bulk crystal in our DFT code (8 atoms): 9 s on 16 vCPUs (AMD EPYC).", "r²SCAN+rVV10 relaxation of a slab in our DFT code, 4 runs (64 to 100 atoms): 112 to 1,726 s each on 16 vCPUs (Intel Xeon).", "r²SCAN+rVV10 single point of a slab in our DFT code, 2 runs (100 atoms): 156 to 221 s each on 60 vCPUs (AMD EPYC).", "r²SCAN+rVV10 single point of a slab in our DFT code, 2 runs (64 atoms): 205 to 206 s each on 16 vCPUs (Intel Xeon).", "r²SCAN+rVV10 relaxation of a slab in our DFT code (36 atoms): 118 s on 16 vCPUs (Intel Xeon).", "r²SCAN+rVV10 single point of a slab in our DFT code (36 atoms): 195 s on 16 vCPUs (Intel Xeon)."]}